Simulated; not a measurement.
{"formula": "Fr2VTeSe2", "space_group": "C2/m", "property": "magnetic ordering temperature, exchange couplings and magnons", "method": {"name": "r²SCAN linear response, with a classical Monte Carlo", "program": "The DFT code and UppASD 6.0.2", "known_error": "On insulators it came within a fifth of the measured ordering temperature for 10 of 16 in our first test, but within a quarter for only 3 of 11 in a second, where it gave 0.5 to 5 times the measured one."}, "notes": ["The spins are turned slightly, with all the electrons free to relax, and the energy is mapped on E = −Σ J e·e over pairs of unit vectors, so a positive J favours parallel spins.", "The response is on a k-mesh of 36 points, with 252 empty bands and a smearing of 0.05 eV.", "The Curie–Weiss temperature is much rougher than an ordering temperature, and can have the wrong sign where couplings compete.", "A coupling's neighbours are the number of such pairs that an atom of its first site has, on average.", "With the same couplings, quantum spins S would have mean-field and Curie–Weiss temperatures (S + 1)/S times as large as these classical ones.", "The values leave out spin–orbit coupling.", "The remaining notes are on the crystal's structure and ground state.", "Nearly all the compounds of Fr from which the hull is built are copies of like elements' compounds, so a missing competing phase is likelier than usual.", "Without a U, the gap in r²SCAN+rVV10 of a compound with moments on an open d shell can be several times too narrow.", "r²SCAN+rVV10 can choose the wrong magnetic order, or give one to a crystal that really has none."], "caution": "Some of these results are doubtful; see the notes after them.", "structure": {"cell": {"a": 14.577, "b": 7.684, "c": 10.603, "beta": 125.24}, "sites": [["Fr", "4i", 0.0733, 0, 0.3542], ["Fr", "4i", 0.2751, 0, 0.1646], ["V", "4i", 0.3996, 0, 0.8441], ["Te", "4i", 0.4, 0, 0.6082], ["Se", "4g", 0, 0.2552, 0], ["Se", "4i", 0.2217, 0, 0.7797]], "relaxed_in": "r²SCAN+rVV10", "starting_structure": "a guess, made by putting other elements into another crystal's structure, with its cell estimated from like compounds, by learned potentials and a fit to DFT's volumes"}, "values": {"neel_temperature_K": null, "mean_field_temperature_K": null, "curie_weiss_temperature_K": -281, "model_keeps_the_order": true, "magnon_bandwidth_meV": null, "mean_spins_within_spheres_μB": {"V": 0.5}, "chief_couplings": [{"pair": "V–V", "distance_Å": 2.89, "neighbours": 1, "spins": "opposed", "J_meV": -71.2}, {"pair": "V–V", "distance_Å": 7.68, "neighbours": 2, "spins": "opposed", "J_meV": -0.3}, {"pair": "V–V", "distance_Å": 8.21, "neighbours": 2, "spins": "parallel", "J_meV": -0.19}, {"pair": "V–V", "distance_Å": 9.54, "neighbours": 7, "spins": "57% opposed", "J_meV": {"from": -0.05, "to": -0.01}}]}, "ground_state": {"method": "r²SCAN+rVV10", "program": "dft", "energy_above_hull_meV_per_atom": 23, "magnetic_order": "antiferromagnetic"}, "notes_on_the_results": {"notes": ["In this calculation it is an insulator.", "All of one atom's couplings add up to: V +71.4 meV. In such a sum each counts as positive where it favours this order. The model fades them out between 7 and 14 Å, and each sum is of the faded ones, though the chief couplings are given whole. In the model, parallel spins lie 72 meV per spin above this order, with the structure held.", "This order isn't quite stable in the model, but cooling it in UppASD finds nothing that is lower by a thousandth of its energy.", "In a classical Monte Carlo (UppASD) it is disordered even at a twenty-fifth of the 276 K of mean field, so no ordering temperature or magnons are given. Its couplings of over a twentieth of the strongest join the spins only into small groups."]}, "run_times": {"this_property": ["r²SCAN single point (24 atoms, 18 k-points, spin-polarised, light settings): 83 s on 16 vCPUs (Intel Xeon).", "r²SCAN single point with exchange couplings (24 atoms, 36 k-points, spin-polarised): 16 min on 32 vCPUs (Intel Xeon).", "UppASD, classical Heisenberg Monte Carlo temperature scan with the model's ground state and spin waves (4 spins and 90 couplings per cell, supercells of some thousands of spins): 11 s on 16 vCPUs (AMD EPYC).", "Together these used 8.7 vCPU-hours."]}}